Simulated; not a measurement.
{"formula": "Cu2HgF8", "space_group": "P4/mcc", "property": "orbital make-up of the electronic states", "method": {"name": "r²SCAN, with Löwdin's projections of the states", "program": "our DFT code", "known_error": "In our tests on 61 crystals, our DFT code and VASP agreed within 0.05 eV on a centre and 1 point on a share nine times in ten, but another choice of orbitals often changes a share by 10 to 60% of itself, and typically moves a centre by 0.1 eV, or by 0.3 for an early metal's d and 0.7 for a metal's p."}, "notes": ["Our DFT code projects the states on free atoms' orbitals, made orthogonal by Löwdin's method, and our own script averages over energy, so counts and shares are approximate.", "A shell's centre is the mean energy of the middle 80% of its filled states, over all its element's atoms, and its marks are the means around their 10% and 90% points. Its count includes its share of the bonds, so a formally empty shell has one too.", "What a shell has below the lowest energy that is counted, as in the 2s bands of N, O and F, is left out, so its count can be short.", "Energies are from the valence-band top, and states are counted down to −12 eV, or −17 for Hg 5d. A shell may have gaps between its marks, so its centre is a mean and needn't be a level. Weight in a distant band can pull a mark far out, and the centre too.", "The shares of the highest filled and the lowest empty state are means over any states that are degenerate with them. Those within 0.3 eV can differ, since a flatter band nearby can outweigh that state.", "The rest of the states lies in shells that aren't named, such as most elements' outer s, or in no orbital, as between the atoms. Most metals' empty p shells aren't projected on, so their neighbours' counts and shares take in part of that weight.", "These states are calculated without spin–orbit coupling, which would split Hg 5d.", "The remaining notes are on the crystal's structure and ground state.", "In our tests on oxides and fluorides of Cu or Ag that is beyond divalent, the gap in r²SCAN was typically 45 to 65% narrower than HSE06's, which may itself be too wide.", "With spin–orbit coupling a gap in r²SCAN is usually too narrow, so it needn't be nearer the real one than the gap without."], "structure": {"cell": {"a": 5.386, "c": 10.242}, "sites": [["Cu", "4e", 0, 0.5, 0], ["Hg", "2a", 0, 0, 0.25], ["F", "16n", 0.1573, 0.3263, 0.1195]], "relaxed_in": "r²SCAN", "starting_structure": "a guess, made by putting other elements into another crystal's structure, and relaxing or resizing it with learned potentials"}, "values": {"filled_shells": {"Cu 3d": {"electrons_per_atom": 8.8, "centre_eV": -2.21, "lower_mark_eV": -5.0, "upper_mark_eV": -0.3}, "Hg 5d": {"electrons_per_atom": 9.9, "centre_eV": -3.34, "lower_mark_eV": -5.0, "upper_mark_eV": -1.0}, "F 2p": {"electrons_per_atom": 5.6, "centre_eV": -2.39, "lower_mark_eV": -4.9, "upper_mark_eV": -0.5}}, "shares_within_0.3_eV_of_the_valence_band_top_percent": {"F 2p": 56, "Cu 3d": 32, "Hg 5d": 11, "the rest": 1}, "shares_within_0.3_eV_of_the_conduction_band_bottom_percent": {"F 2p": 48, "Cu 3d": 47, "Hg 5d": 1, "the rest": 5}, "shares_of_the_highest_filled_state_percent": {"F 2p": 54, "Cu 3d": 31, "Hg 5d": 13, "the rest": 1}, "shares_of_the_lowest_empty_state_percent": {"F 2p": 47, "Cu 3d": 45, "the rest": 7}}, "ground_state": {"method": "r²SCAN", "program": "our DFT code", "energy_above_hull_meV_per_atom": 82, "magnetic_order": "none"}, "run_times": {"this_property": ["Our DFT code, r²SCAN single point with density of states (22 atoms, 75 k-points, 726-point k-mesh for the density of states): 10 s on 16 vCPUs (AMD EPYC)."]}}